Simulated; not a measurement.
{"series": "Adsorption of the compounds MMe3 on bare amorphous HfO₂", "what_changes": "the central atom M", "about": "These values are gathered from the members' own records, and the series may have further members that aren't given here. A pair of members is compared in the methods that have both. The methods disagree on it if two put it in opposite orders, each by more than any stated margin, and it's otherwise too close to tell if one is within that margin. Signs are counted likewise. A percentage is null where the mean size is within the margin. Agreement between methods doesn't show that they're right.", "quantities": [{"quantity": "adsorption energy, in eV", "methods_and_checks": ["Plane-wave PAW DFT, with one adsorbate in a periodic slab's cell. A learned potential proposed the poses, r²SCAN+rVV10 relaxed the best, and the other functionals took its lowest structure, which they relaxed again on metals and left as it was elsewhere, so another form may be lower in them. Each value is for the lowest structure found in which the adsorbate stays whole, counted from the clean slab and the free adsorbate, and is negative for binding. A member that reacted in every start, or in effect in its lowest structure, is missing. Reactions weren't searched for and no barrier was calculated, so a member with no remark on a lower product may be only metastable too. Members can also differ in their cell, as each one's coverage shows, and unlike surfaces in their slab's thickness and in how fully they're ended."], "members": [{"member": "AlMe3", "note": "0.8 per nm²; C bonded to the surface's Hf at 2.43 Å, reaching below the outermost atoms; counted from the monomer, though its vapour can be largely dimers; its class is unchecked against measurements", "r²SCAN+rVV10": -2.53, "rev-vdW-DF2": -2.03, "RPBE-D3": -1.89, "HSE06-D3": -2.58, "ωB97M-V": -2.6}, {"member": "GaMe3", "note": "0.8 per nm²; Ga bonded to the surface's O at 2.00 Å; its class is unchecked against measurements", "r²SCAN+rVV10": -1.82, "rev-vdW-DF2": -1.45, "RPBE-D3": -1.3, "HSE06-D3": -1.88, "ωB97M-V": -1.83}, {"member": "InMe3", "note": "0.8 per nm²; C bonded to the surface's Hf at 2.44 Å, reaching below the outermost atoms; the search also met a lower product of a reaction, at -2.18 eV in r²SCAN+rVV10; its class is unchecked against measurements", "r²SCAN+rVV10": -1.87, "rev-vdW-DF2": -1.34, "RPBE-D3": -1.15, "HSE06-D3": -1.87, "ωB97M-V": -1.88}], "agreement": {"margin": 0.05, "all methods": {"on_each_member's_sign": {"agree": 3, "disagree": 0}, "on_each_pair's_order": {"agree": 2, "disagree": 0, "too_close_to_tell": 1}}, "rev-vdW-DF2 against r²SCAN+rVV10": {"on_each_member's_sign": {"agree": 3, "disagree": 0}, "on_each_pair's_order": {"agree": 2, "disagree": 0, "too_close_to_tell": 1}, "mean_difference": 0.467, "mean_absolute_difference_as_percent_of_the_mean_size": 22.5, "mean_absolute_difference_in_changes_between_members_as_percent_of_their_mean_size": 22.5}, "RPBE-D3 against r²SCAN+rVV10": {"on_each_member's_sign": {"agree": 3, "disagree": 0}, "on_each_pair's_order": {"agree": 2, "disagree": 0, "too_close_to_tell": 1}, "mean_difference": 0.627, "mean_absolute_difference_as_percent_of_the_mean_size": 30.2, "mean_absolute_difference_in_changes_between_members_as_percent_of_their_mean_size": 28.2}, "HSE06-D3 against r²SCAN+rVV10": {"on_each_member's_sign": {"agree": 3, "disagree": 0}, "on_each_pair's_order": {"agree": 2, "disagree": 0, "too_close_to_tell": 1}, "mean_difference": -0.0367, "mean_absolute_difference_as_percent_of_the_mean_size": 1.8, "mean_absolute_difference_in_changes_between_members_as_percent_of_their_mean_size": 8.5}, "ωB97M-V against r²SCAN+rVV10": {"on_each_member's_sign": {"agree": 3, "disagree": 0}, "on_each_pair's_order": {"agree": 2, "disagree": 0, "too_close_to_tell": 1}, "mean_difference": -0.03, "mean_absolute_difference_as_percent_of_the_mean_size": 1.4, "mean_absolute_difference_in_changes_between_members_as_percent_of_their_mean_size": 8.5}}}]}